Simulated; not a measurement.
{"property": "nucleation of a metal on a surface: a small cluster, flat against heaped", "metal": "Ru", "atoms": 4, "substrate": "bare AlN(10-10)", "series": ["Ru clusters on bare AlN(10-10), by the number of atoms", "Clusters of 4 atoms on bare AlN(10-10), by the metal", "Clusters of 4 Ru atoms, by the substrate"], "slab": "The slab was cut from the bulk crystal, with 4 bilayers and a bare, relaxed back. The lowest 2 are held. Its cell has 96 atoms.", "method": "Plane-wave PAW DFT, with a dipole correction, a 2×2 k-mesh and 0.03 eV of Gaussian smearing, from which the energies are extrapolated to none. r²SCAN+rVV10 (cutoff 510 eV) chose the structures. PBEsol (510 eV) and rev-vdW-DF2 (510 eV) relaxed those again wherever they give a value, with no wider search. All are on r²SCAN+rVV10's lattice. HSE06+D3(BJ) (510 eV) gives single points on r²SCAN+rVV10's structures. In the DFT code each final energy had a search for lower electronic states with collinear spins, which doesn't try every magnetic order. There is no spin–orbit, zero-point or thermal term, and no vibrations were calculated. The free atom is in each method's lowest state, which needn't be the real atom's.", "search": "The learned potentials PET-MAD-S v1.6.0 and PET-OMat-S v1.0.0 (with D3) and a third one relaxed 510 random, grown and altered starts, and any that split or came within 4.3 Å of its periodic image was dropped. r²SCAN+rVV10 at 450 eV on a 1×1 k-mesh shifted off Γ began to relax 20 of their low structures, and went on with 8, of which 3 had the full settings. A potential also chose some of the relaxations' steps, but every structure here ends on DFT's own forces (at most 0.06 eV/Å, or 0.08 in the other relaxed methods).", "definitions": "A cluster is heaped if an atom sits on top of others, or stands over 1.2 Å above one and clearly further from the slab, so an upright one counts. Any other is called flat, and can be tilted, puckered or even three-dimensional. Either may be a saddle. One under which a bond of the slab has parted counts apart, as reacted. Reactions, alloying and defects weren't searched for. But for their difference, the energies are of the lower of flat and heaped, and a positive binding is a gain.", "known_errors": "This method missed our own marks against measurements. In r²SCAN+rVV10, dimers' binding on metals had a median error of 47% (0.09 eV; always guessing the measured median gives 34%), too strong in 6 of 14, with the right sign in 10 of 11 changes over 0.1 eV. Lone atoms' binding, nearly all on metals, had a median error of 26% (0.53 eV; always guessing the measured median gives 15%), too strong in 21 of 26, with the right sign in 48 of 62 changes over 0.1 eV. Whether the flat cluster of six is the lower gave the observed wetting in 50 of 59 pairs, and wrongly said 'wets' in 9 and 'does not wet' in 0, while guessing that metals alone are wetted gets 50. No nitride, silica or passivated face was among these. A search of twice the effort from another seed, on 25 random pairs of this sort, ended over 0.1 eV lower for 8 of 129 structures and as much higher for 1 (by at most 1.2 eV, or 11% of that one's binding against free atoms). It found 6 forms that the first hadn't, and missed 3. With a denser mesh (and a metal one layer thicker) or a wider sheet, the binding per atom of 12 clusters of four against free atoms moved by at most 0.09 eV (2%). Heaped less flat moved by at most 0.11 eV (10% of its mean size), but for one case whose new search missed the lowest heap, by 2.0 eV.", "doubts": ["Some of these results are doubtful; see the notes after them."], "energies_eV": {"heaped less flat, for the whole cluster (positive if flat is lower)": {"r²SCAN+rVV10": 0.41, "PBEsol": 0.52, "rev-vdW-DF2": 0.78, "HSE06+D3(BJ)": 0.04}, "binding per atom, against lone adatoms": {"r²SCAN+rVV10": 1.34, "PBEsol": 1.32, "rev-vdW-DF2": 1.32, "HSE06+D3(BJ)": 0.9}, "binding of the last atom, against a lone adatom": {"r²SCAN+rVV10": 2.02, "PBEsol": 2.61, "rev-vdW-DF2": 2.57}, "energy per atom over the bulk metal": {"r²SCAN+rVV10": 2.3, "PBEsol": 2.45, "rev-vdW-DF2": 2.27}, "binding per atom, against free atoms": {"r²SCAN+rVV10": 4.37, "PBEsol": 5.32, "rev-vdW-DF2": 4.89, "HSE06+D3(BJ)": 3.86}, "binding against two clusters, of 2 and 2 atoms": {"r²SCAN+rVV10": 1.4, "PBEsol": 1.71, "rev-vdW-DF2": 1.58, "HSE06+D3(BJ)": 0.53}}, "agreement_on_the_sign": {"heaped less flat, for the whole cluster (positive if flat is lower)": "too close to tell, as a value is within 0.05 eV of zero", "binding per atom, against lone adatoms": "all 4 methods agree"}, "changes_of_form": ["The methods' values for the heaped cluster are of unlike magnetic states, whose atoms' moments sum to 5.9 μB in r²SCAN+rVV10, 1.9 μB in PBEsol, 5.7 μB in rev-vdW-DF2 and 6.0 μB in HSE06+D3(BJ)."], "structures_in_r²SCAN+rVV10": {"surface_cell_ang": [[10.56, 0.0], [-4.69, 8.77]], "flat": {"shape": "planar", "raised_atoms": 0, "distances_between_neighbours_ang": [2.26, 2.26, 2.28, 2.28, 3.21, 3.21], "each_atom's_nearest_in_the_slab_ang": ["Al 2.55", "N 1.99", "Al 2.57", "N 1.99"], "heights_over_the_clean_slab's_highest_atom_but_H_ang": [2.48, 1.85, 2.47, 1.84], "largest_move_of_a_slab_atom_but_H_ang": 0.27, "bader_charge_e": -0.38, "atoms'_Hirshfeld_moments_muB": [0.4, 1.6, -1.4, -0.5], "moment_of_the_cell_muB": 0.0, "highest_filled_and_lowest_empty_level_on_the_mesh_from_the_vacuum_eV": [-4.51, -3.75], "binding_within_the_cluster_lifted_off_and_frozen_eV": 10.31, "binding_of_that_frozen_cluster_to_the_slab_eV": 7.17, "distance_to_its_periodic_image_ang": 7.6, "atoms_from_its_middle_ang": ["Ru -1.51 0.43 0.32", "Ru -0.48 -1.50 -0.31", "Ru 0.48 1.50 0.31", "Ru 1.51 -0.43 -0.32"], "nearest_slab_atoms_ang": ["N 2.05 -0.53 -2.23", "N -0.67 -1.99 -2.23", "Al -2.15 0.89 -2.11", "Al 0.50 2.30 -2.13", "Al 2.92 -2.15 -2.25", "Al 0.21 -3.61 -2.28", "Al 0.37 -0.64 -3.07", "Al -2.40 -2.15 -2.97", "Al 3.16 0.81 -2.97"]}, "heaped": {"shape": "three-dimensional", "raised_atoms": 1, "distances_between_neighbours_ang": [2.24, 2.28, 2.54, 2.55, 2.95, 2.99], "each_atom's_nearest_in_the_slab_ang": ["N 2.17", "Al 3.87", "N 2.19", "N 2.39, N 2.40, Al 2.47, Al 2.49"], "heights_over_the_clean_slab's_highest_atom_but_H_ang": [1.76, 3.57, 1.77, 1.72], "largest_move_of_a_slab_atom_but_H_ang": 0.25, "bader_charge_e": -0.48, "atoms'_Hirshfeld_moments_muB": [1.4, 2.1, 1.5, 0.9], "moment_of_the_cell_muB": 6.0, "highest_filled_and_lowest_empty_level_on_the_mesh_from_the_vacuum_eV": [-3.92, -3.18], "binding_within_the_cluster_lifted_off_and_frozen_eV": 9.68, "binding_of_that_frozen_cluster_to_the_slab_eV": 7.4, "distance_to_its_periodic_image_ang": 7.3, "atoms_from_its_middle_ang": ["Ru -0.49 -1.45 -0.45", "Ru -0.21 0.31 1.36", "Ru 1.47 -0.38 -0.43", "Ru -0.78 1.52 -0.49"], "nearest_slab_atoms_ang": ["N -0.25 -2.80 -2.13", "N 2.49 -1.33 -2.12", "N 0.10 2.98 -2.16", "N -2.51 1.59 -2.15", "Al 0.97 1.33 -2.23", "Al -1.62 -0.05 -2.22", "Al 0.82 -1.51 -3.04", "Al -1.49 2.82 -3.04", "N -0.04 0.11 -3.25", "Al -1.93 -3.02 -2.97", "Al 3.60 -0.06 -2.97"]}}, "states_in_HSE06+D3(BJ)": {"flat": {"moment_of_the_cell_muB": 0.0, "highest_filled_and_lowest_empty_level_on_the_mesh_from_the_vacuum_eV": [-4.66, -3.23]}, "heaped": {"moment_of_the_cell_muB": 6.0, "highest_filled_and_lowest_empty_level_on_the_mesh_from_the_vacuum_eV": [-4.28, -2.74]}, "clean slab": {"band_edges_from_the_vacuum_on_a_2x2_mesh_through_Gamma_eV": [-6.3, -2.43]}, "D3's_part_of_heaped_less_flat_which_can_jump_with_coordination_eV": 0.28}, "lone_adatom": {"binding_against_the_free_atom_eV": {"r²SCAN+rVV10": 3.03, "PBEsol": 4.0, "rev-vdW-DF2": 3.57, "HSE06+D3(BJ)": 2.96}, "in_r²SCAN+rVV10": {"each_atom's_nearest_in_the_slab_ang": ["N 2.19, N 2.20"], "heights_over_the_clean_slab's_highest_atom_but_H_ang": [1.55], "largest_move_of_a_slab_atom_but_H_ang": 0.22, "bader_charge_e": -0.2, "atoms'_Hirshfeld_moments_muB": [2.1], "moment_of_the_cell_muB": 2.0, "highest_filled_and_lowest_empty_level_on_the_mesh_from_the_vacuum_eV": [-4.26, -3.18]}}, "free_atom's_unpaired_electrons": {"r²SCAN+rVV10": 4.0, "PBEsol": 4.0, "rev-vdW-DF2": 4.0, "HSE06+D3(BJ)": 4.0}, "bulk_metal_cohesive_energy_eV": {"r²SCAN+rVV10": 6.67, "PBEsol": 7.77, "rev-vdW-DF2": 7.16}, "clean_slab_in_r²SCAN+rVV10": {"band_edges_from_the_vacuum_on_a_2x2_mesh_through_Gamma_eV": [-5.83, -2.68]}, "other_runs": "Those of the lone adatom, the clean slab and the other references are in this pair's record of two atoms, and each smaller cluster's in its own.", "notes_on_the_results": {"doubts": ["With 4 Ru a learned potential gave a lower structure that came too near its periodic image, such as an endless chain, so a larger cell may hold a lower and longer shape.", "The program questioned the state or energy of the heaped cluster in HSE06+D3(BJ) (dispersion_reference_change)."]}, "run_times": ["relaxations with a learned potential, and not DFT, 5 runs (100 atoms): 1 to 14 s each on one shared H100.", "search for a cluster's structures on the learned potential PET-MAD-S v1.6.0 (100 atoms): 704 s on 8 vCPUs (AMD EPYC).", "search for a cluster's structures on the learned potential PET-OMat-S v1.0.0 (100 atoms): 652 s on 8 vCPUs (AMD EPYC).", "r²SCAN+rVV10 points of a first look at a cluster, in the DFT code, 9 runs (100 atoms): 165 to 330 s each on 8 vCPUs (AMD EPYC).", "r²SCAN+rVV10 points of a first look at a cluster (first steps chosen on PET-MAD-S v1.6.0, corrected to them), in the DFT code, 7 runs (100 atoms): 189 to 370 s each on 8 vCPUs (AMD EPYC).", "r²SCAN+rVV10 points of a first look at a cluster (first steps chosen on PET-OMat-S v1.0.0, corrected to them), in the DFT code, 4 runs (100 atoms): 170 to 267 s each on 8 vCPUs (AMD EPYC).", "r²SCAN+rVV10 points that relax a cluster, in the DFT code, 2 runs (100 atoms): 112 to 200 s each on 8 vCPUs (AMD EPYC).", "r²SCAN+rVV10 points that relax a cluster (first steps chosen on PET-OMat-S v1.0.0, corrected to them), in the DFT code, 3 runs (100 atoms): 55 to 184 s each on 8 vCPUs (AMD EPYC).", "r²SCAN+rVV10 points that relax a cluster (first steps chosen on PET-MAD-S v1.6.0, corrected to them), in the DFT code, 3 runs (100 atoms): 92 to 363 s each on 8 vCPUs (AMD EPYC).", "r²SCAN+rVV10 points that relax a cluster, with the search for lower states, in the DFT code (100 atoms): 1,647 s on 16 vCPUs (AMD EPYC).", "r²SCAN+rVV10 points that relax a cluster, with the search for lower states (first steps chosen on PET-OMat-S v1.0.0, corrected to them), in the DFT code (100 atoms): 692 s on 16 vCPUs (AMD EPYC).", "r²SCAN+rVV10 points that relax a cluster, with the search for lower states (first steps chosen on PET-MAD-S v1.6.0, corrected to them), in the DFT code (100 atoms): 768 s on 16 vCPUs (AMD EPYC).", "PBEsol points that relax a cluster, with the search for lower states, in the DFT code (100 atoms): 315 s on 16 vCPUs (AMD EPYC).", "rev-vdW-DF2 points that relax a cluster, with the search for lower states, in the DFT code (100 atoms): 237 s on 16 vCPUs (AMD EPYC).", "HSE06+D3(BJ) single point of a cluster on its slab, with the search for lower states, in the DFT code, 2 runs (100 atoms): 103 to 132 s each on one H100.", "r²SCAN+rVV10 single points of a cluster lifted off its slab, with the search for lower states, in the DFT code, 2 runs (4 atoms): 241 to 459 s each on 8 vCPUs (AMD EPYC).", "PBEsol points that relax a cluster, with the search for lower states (first steps chosen on PET-MAD-S v1.6.0, corrected to them), in the DFT code (100 atoms): 510 s on 16 vCPUs (AMD EPYC).", "rev-vdW-DF2 points that relax a cluster, with the search for lower states (first steps chosen on PET-MAD-S v1.6.0, corrected to them), in the DFT code (100 atoms): 450 s on 16 vCPUs (Intel Xeon)."]}